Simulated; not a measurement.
{"formula": "La2PtGe6", "space_group": "C2/m", "property": "orbital make-up of the electronic states", "method": {"name": "r²SCAN, with Löwdin's projections of the states", "program": "our DFT code", "known_error": "In our tests on 61 crystals, our DFT code and VASP agreed within 0.05 eV on a centre and 1 point on a share nine times in ten, but another choice of orbitals often changes a share by 10 to 60% of itself, and typically moves a centre by 0.1 eV, or by 0.3 for an early metal's d and 0.7 for a metal's p."}, "notes": ["Our DFT code projects the states on free atoms' orbitals, made orthogonal by Löwdin's method, and our own script averages over energy, so counts and shares are approximate.", "A shell's centre is the mean energy of the middle 80% of its filled states, over all its element's atoms, and its marks are the means around their 10% and 90% points. Its count includes its share of the bonds, so a formally empty shell has one too.", "Energies are from the Fermi level, and states are counted down to −12 eV, or −17 for La 5d, Ge 4s and Ge 4p. A shell may have gaps between its marks, so its centre is a mean and needn't be a level. Weight in a distant band can pull a mark far out, and the centre too.", "Densities of states are of both spins, and are converged to about 5%, except beside narrow peaks and in dips. Those at the Fermi level are averaged over about 0.1 eV, so beside a steep edge they take in its tail.", "The rest of the states lies in shells that aren't named, such as most elements' outer s, or in no orbital, as between the atoms. Most metals' empty p shells aren't projected on, so their neighbours' counts and shares take in part of that weight.", "The d shell of La is wide enough to take in part of the neighbours' states, so its weight in the filled states and at the Fermi level can be too high.", "The f shell of La is empty in the free atom, so its count is mixed in from other states, and its weight in the filled states and at the Fermi level depends much on the projection.", "These states are calculated without spin–orbit coupling, which would split Pt 5d."], "structure": {"cell": {"a": 8.227, "b": 8.404, "c": 11.469, "beta": 100.38}, "sites": [["La", "8j", 0.0836, 0.2498, 0.3346], ["Pt", "4i", 0.1976, 0, 0.7916], ["Ge", "4i", 0.0559, 0, 0.1085], ["Ge", "4i", 0.1426, 0, 0.5627], ["Ge", "4i", 0.36, 0, 0.4319], ["Ge", "4i", 0.5014, 0, 0.8914], ["Ge", "8j", 0.2228, 0.2774, 0.8914]], "relaxed_in": "r²SCAN", "starting_structure": "a guess, made by putting other elements into another crystal's structure, and relaxing or resizing it with learned potentials"}, "values": {"filled_shells": {"La 5d": {"electrons_per_atom": 2.2, "centre_eV": -2.74, "lower_mark_eV": -8.4, "upper_mark_eV": -0.5}, "La 4f": {"electrons_per_atom": 0.2, "centre_eV": -1.93, "lower_mark_eV": -5.8, "upper_mark_eV": -0.3}, "Pt 5d": {"electrons_per_atom": 8.9, "centre_eV": -3.9, "lower_mark_eV": -5.6, "upper_mark_eV": -1.9}, "Ge 4s": {"electrons_per_atom": 1.4, "centre_eV": -8.65, "lower_mark_eV": -11.2, "upper_mark_eV": -4.1}, "Ge 4p": {"electrons_per_atom": 2.7, "centre_eV": -3.2, "lower_mark_eV": -8.0, "upper_mark_eV": -1.0}}, "states_at_the_fermi_level_per_eV_per_atom": 0.22, "mean_states_per_eV_per_atom_in_ranges_from_the_fermi_level": {"−1.5 to 0 eV": 0.43, "−0.3 to 0 eV": 0.24, "0 to 0.3 eV": 0.23, "0 to 1.5 eV": 0.4}, "shares_at_the_fermi_level_percent": {"La 5d": 45, "Ge 4p": 32, "Pt 5d": 10, "Ge 4s": 5, "La 4f": 5, "the rest": 4}, "states_at_the_fermi_level_per_eV_per_atom_of_its_element": {"La 5d": 0.44, "La 4f": 0.046, "Pt 5d": 0.19, "Ge 4s": 0.016, "Ge 4p": 0.11}}, "ground_state": {"method": "r²SCAN", "program": "our DFT code", "energy_above_hull_meV_per_atom": 7, "magnetic_order": "none"}, "notes_on_the_results": {"notes": ["Within 1.5 eV of the Fermi level the density of states, per eV and atom and averaged over about 0.1 eV, is highest (0.85) at the lower end of that range. Within 1.5 eV of the Fermi level it is lowest (0.19) at +0.05 eV."]}, "run_times": {"this_property": ["Our DFT code, r²SCAN single point with density of states (18 atoms, 144 k-points, 726-point k-mesh for the density of states): 85 s on 16 vCPUs (AMD EPYC)."]}}